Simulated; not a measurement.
{"property": "how strain changes a point defect's energies", "host": "wurtzite AlN", "formula": "AlN", "defect": "B on a site of Al", "symbol": "B_Al", "method": "Plane-wave PAW DFT, in a supercell of 300 sites with one k-point at Γ, Gaussian smearing of 0.01 eV and no symmetry, at 0 K and without vibrations, dispersion or spin–orbit coupling. Each charge starts from its own lowest site, structure and spin, which a search of many sites, rebonded shapes and random moves had found in r²SCAN and HSE06, without strain and with an older build. HSE06 relaxed the atoms to 0.005 eV/Å without strain, and to 0.01 at each strain of the series. DD-r²SCAN and r²SCAN each moved the atoms again, without strain. Each method has its own lattice and elastic constants, and its cutoff's middle is 510 eV in HSE06, 570 eV in DD-r²SCAN and 570 eV in r²SCAN. DD-r²SCAN is a dielectric-dependent global hybrid on r²SCAN, whose 23.6% of exact exchange is the inverse of r²SCAN's optical permittivity. G₀W₀ gives only the slope of the host's gap, on r²SCAN's orbitals and lattice and among 6×6×2 k-points, and warned that its gap or screening isn't converged. Each relaxed cell was searched for lower electronic states, with an open shell's net spin held. A strained one starts from the unstrained structure and magnetic order, so another form may come lower under strain. Dipoles come from the stress less the perfect supercell's, averaged over the defect's own symmetry. Charged formation energies have Kumagai and Oba's correction, with r²SCAN's static permittivity and its slope in the strain. Their dipoles take the band edge's own slope, in place of the program's estimated offset.", "known_error": "Against measurements, and as a share of their mean size, HSE06 missed the volumes of 12 dopants in Si, Ge, GaAs and diamond by 20% on average, the pressure shifts of 16 levels in Si, Ge, GaAs and InP by 19%, and the traceless dipoles of 6 defects in Si and diamond by 26%, with every clear sign right. Most of those levels' shifts are largely the band's own. No other host was checked, and so no oxide or nitride.", "definitions": "Strain and stress are positive in tension. The conventional cell's a lies along x and its b in the plane of x and y, and tensors are listed as xx, yy, zz, yz, xz and xy. The elastic dipole is minus the formation energy's slope in the strain, with the atoms' chemical potentials fixed. The relaxation volume is that energy's slope in the pressure, where 1 Å³ is 6.24 meV/GPa. It's the crystal's change of volume at a fixed number of sites. An atom's listed neighbours are only its nearest, and may leave out bonds that are over about a tenth longer. A charged defect's values depend on where its electrons go, and have the Fermi level tied to the valence band's top unless they name the conduction band. Where a strain splits either edge, dipoles and slopes take its mean, while the series takes the highest valence state and the lowest conduction one. Under biaxial strain the crystal is a film on the named plane with a free face, and under uniaxial stress a bar along the named direction with free sides, both by linear elasticity. Slopes are for the printed orientation under each equivalent plane or direction. The series takes at each sign the one that lowers the energy most, as if the defect could turn. Each charge is oriented and turned by itself, so the difference of two charges' printed slopes needn't be a level's. The values hold only for the printed form and its copies under the host's symmetry. Any form on an unlike site or along an unlike bond (basal instead of along c, or the reverse) wasn't strained, though it can lie close in energy and have slopes of the other sign.", "notes": [], "host_crystal": {"space_group": "P6_3mc", "a_b_c_Å": {"HSE06": [3.105, 3.105, 4.968], "DD-r²SCAN": [3.094, 3.094, 4.951], "r²SCAN": [3.107, 3.107, 4.979]}, "volume_per_atom_Å3": {"HSE06": 10.37, "DD-r²SCAN": 10.26, "r²SCAN": 10.41}, "bulk_modulus_GPa": {"HSE06": 212, "DD-r²SCAN": 220, "r²SCAN": 210}, "elastic_constants_in_HSE06_GPa": {"C11": 406, "C12": 140, "C13": 110, "C33": 381, "C44": 123, "C66": 133}, "band_gap_eV": {"HSE06": 5.62, "DD-r²SCAN": 6.79, "r²SCAN": 4.91}, "gap_under_pressure_meV_per_GPa": {"HSE06": 43.7, "DD-r²SCAN": 43.8, "r²SCAN": 42.1, "G₀W₀": 47.5}, "dipole_to_add_per_unit_charge_for_the_conduction_band_in_HSE06_eV": [12.2, 12.2, 4.4, 0.0, 0.0, 0.0]}, "states": [{"charge": 1, "net_spin_μB": 1, "structure_in_HSE06": {"point_group_within_0.04_Å": "m", "in_words": "One B has 3 N at 1.52 Å, and lies 0.52 Å from a site of Al, which in the perfect crystal has 4 neighbours at a mean 1.89 Å. The largest moments, in μB, are 0.70 on N.", "nearest_atoms_Å": ["B 0.00 0.00 0.00", "N 0.35 0.20 1.47", "N -0.97 0.97 -0.67", "N 0.35 -1.32 -0.67", "N 2.20 1.27 -0.87"]}, "Bader_charges_and_volumes_in_HSE06": "B +2.23 e and 2.1 Å³; the perfect host's Al +2.48 e and 3.7 Å³; the perfect host's N -2.48 e and 17.0 Å³", "elastic_dipole_eV": {"HSE06": [-7.0, -10.9, -1.7, -2.1, -3.6, 3.3], "DD-r²SCAN": [-7.1, -11.1, -1.7, -2.1, -3.7, 3.5], "r²SCAN": [-7.0, -10.7, -1.4, -2.0, -3.5, 3.2]}, "relaxation_volume_Å3": {"HSE06": -4.7, "DD-r²SCAN": -4.6, "r²SCAN": -4.6}, "relaxation_volume_with_the_Fermi_level_at_the_conduction_band_Å3": {"HSE06": 2.3, "DD-r²SCAN": 2.4, "r²SCAN": 2.1}, "slopes_of_the_formation_energy": {"meV_per_%_of_biaxial_strain": {"(0 0 1)": {"HSE06": 169, "DD-r²SCAN": 172, "r²SCAN": 169}}, "meV_per_%_of_strain_under_uniaxial_stress": {"[1 0 0], [1 1 0]": {"HSE06": 35, "DD-r²SCAN": 35, "r²SCAN": 36}, "[0 1 0]": {"HSE06": 110, "DD-r²SCAN": 113, "r²SCAN": 108}}}}, {"charge": 0, "net_spin_μB": 0, "structure_in_HSE06": {"point_group_within_0.1_Å": "3m", "in_words": "One B has 4 N at 1.65 to 1.67 Å, and lies on a site of Al, which in the perfect crystal has 4 neighbours at a mean 1.89 Å.", "nearest_atoms_Å": ["B 0.00 0.00 0.00", "N 0.00 0.00 1.65", "N 1.37 -0.79 -0.55", "N -1.37 -0.79 -0.55", "N 0.00 1.58 -0.55"]}, "Bader_charges_and_volumes_in_HSE06": "B +2.17 e and 2.1 Å³", "elastic_dipole_eV": {"HSE06": [-14.1, -14.1, -12.7, 0.0, 0.0, 0.0], "DD-r²SCAN": [-14.3, -14.3, -12.8, 0.0, 0.0, 0.0], "r²SCAN": [-13.6, -13.6, -12.3, 0.0, 0.0, 0.0]}, "relaxation_volume_Å3": {"HSE06": -10.3, "DD-r²SCAN": -10.0, "r²SCAN": -10.0}, "slopes_of_the_formation_energy": {"meV_per_%_of_biaxial_strain": {"(0 0 1)": {"HSE06": 209, "DD-r²SCAN": 213, "r²SCAN": 205}}, "meV_per_%_of_strain_under_uniaxial_stress": {"[1 0 0], [1 1 0], [0 1 0]": {"HSE06": 74, "DD-r²SCAN": 76, "r²SCAN": 73}}}}], "levels": [{"transition": "(+1/0)", "above_the_valence_band_eV": {"HSE06": 0.5, "DD-r²SCAN": 1.09, "r²SCAN": 0.07}, "growth_of_its_distance_from_the_valence_band_meV_per_GPa": {"HSE06": -35, "DD-r²SCAN": -34, "r²SCAN": -34}, "growth_of_its_distance_from_the_conduction_band_meV_per_GPa": {"HSE06": 78, "DD-r²SCAN": 78, "r²SCAN": 76}}], "agreement_of_the_methods": "Each of the defect's volumes and slopes has 3 methods. Of the 10 that aren't close to zero, they agree on every sign, and their range is a median 3% of the largest size. They agree on the order of the charges' volumes.", "series_in_HSE06": {"hydrostatic_pressure": {"volume_change_%": [-1.5, 0.0, 1.5], "pressure_GPa": [3.27, 0.0, -3.08], "band_gap_eV": [5.761, 5.623, 5.485], "charge_+1": {"change_in_formation_energy_meV": [-96, 0, 90], "the_same_at_the_conduction_band_meV": [42, 0, -48], "mean_distance_from_B_to_its_3_nearest_N_Å": [1.519, 1.524, 1.529]}, "charge_0": {"change_in_formation_energy_meV": [-207, 0, 200], "mean_distance_from_B_to_its_4_nearest_N_Å": [1.658, 1.667, 1.676]}, "(+1/0)_above_the_valence_band_eV": [0.394, 0.505, 0.616]}, "biaxial_strain_on_(0 0 1)": {"strain_%": [-2.0, -1.0, 0.0, 1.0, 2.0], "stress_GPa": [-10.51, -5.05, 0.0, 4.65, 8.92], "volume_change_per_unit_strain": 1.42, "band_gap_eV": [6.014, 5.84, 5.623, 5.405, 5.189], "rise_of_the_valence_top_beyond_its_mean_slope_meV": [28, -2, 0, -4, -15], "charge_+1": {"change_in_formation_energy_meV": [-349, -180, 0, 155, 286], "the_same_at_the_conduction_band_meV": [42, 37, 0, -62, -148], "mean_distance_from_B_to_its_3_nearest_N_Å": [1.517, 1.52, 1.524, 1.528, 1.531]}, "charge_0": {"change_in_formation_energy_meV": [-437, -214, 0, 204, 399], "mean_distance_from_B_to_its_4_nearest_N_Å": [1.65, 1.658, 1.667, 1.676, 1.684]}, "(+1/0)_above_the_valence_band_eV": [0.417, 0.472, 0.505, 0.554, 0.618]}, "uniaxial_stress_along_[1 0 0]_unless_another_is_named": {"strain_%": [-1.0, 0.0, 1.0], "stress_GPa": [-3.53, 0.0, 3.35], "volume_change_per_unit_strain": 0.51, "band_gap_eV": [5.698, 5.623, 5.544], "charge_+1": {"direction": ["[0 1 0]", null, "[1 0 0]"], "change_in_formation_energy_meV": [-111, 0, 30], "the_same_at_the_conduction_band_meV": [-35, 0, -49], "mean_distance_from_B_to_its_3_nearest_N_Å": [1.521, 1.524, 1.524]}, "charge_0": {"change_in_formation_energy_meV": [-75, 0, 74], "mean_distance_from_B_to_its_4_nearest_N_Å": [1.664, 1.667, 1.67]}, "(+1/0)_above_the_valence_band_eV": [0.541, 0.505, 0.549]}}, "run_times": ["HSE06 relaxation and search for lower states of the perfect supercell, in the DFT code (300 atoms): 30 s on one H100.", "HSE06 relaxation and search for lower states, in the DFT code (300 atoms): 33 s on one H100.", "HSE06 relaxations and searches for lower states under strain of the perfect supercell, in the DFT code, 4 runs (300 atoms): 50 to 97 s each on one H200.", "HSE06 relaxations and searches for lower states under strain, in the DFT code, 2 runs (300 atoms): 179 to 192 s each on one H200.", "HSE06 relaxation and search for lower states, in the DFT code (300 atoms): 30 s on one H200.", "DD-r²SCAN relaxation and search for lower states of the perfect supercell, in the DFT code (300 atoms): 43 s on one H200.", "DD-r²SCAN relaxation and search for lower states, in the DFT code, 2 runs (300 atoms): 41 to 50 s each on one H200.", "r²SCAN relaxation and search for lower states of the perfect supercell, in the DFT code (300 atoms): 66 s on 16 vCPUs (AMD EPYC).", "r²SCAN relaxation and search for lower states, in the DFT code, 2 runs (300 atoms): 61 to 104 s each on 16 vCPUs (AMD EPYC)."]}